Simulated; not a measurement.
{"step": "C2H4* → 2 CH2*", "face": "Al₃Ti(110)", "method": "r²SCAN+rVV10 single points in two plane-wave PAW programs, our DFT code and VASP 6.6.1 (at 600 eV, mostly on its GW or hard potentials, with real-space projectors and from a rough start in RPBE), on a saddle and the minima on its two sides, as rev-vdW-DF2 made them from a learned potential's path. They share the slab of 84 atoms, the k-mesh and the smearing. Both values are without spin, so that they can be compared. rev-vdW-DF2 found no moment at the saddle, though r²SCAN may have a lower, magnetic state. The minima needn't be the lowest states of the reactants and products, and a star marks what is adsorbed. This tests the programs, and says nothing of the functional's own error.", "bonded": {"before": "no bond to the slab", "top": "C to 2 Al (×2)", "after": "C to 2 Al and 1 Ti (×2)"}, "top_above_the_minimum_before_it_eV": {"our DFT code": 1.036, "VASP": 1.016, "difference": "0.020 eV, 1.9% of their mean size"}, "top_above_the_minimum_after_it_eV": {"our DFT code": 1.368, "VASP": 1.369, "difference": "0.001 eV, 0.1% of their mean size"}, "run_times": ["r²SCAN+rVV10 single point on a slab in our DFT code, with a search for lower electronic states, 3 runs (90 atoms): 99 to 173 s each on 16 vCPUs (AMD EPYC, Intel Xeon)."]}